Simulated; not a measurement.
{"series": "Reactions with AlH3 in the gas: exchange of ligands, by its Al–H, at a precursor's C2H5", "what_changes": "the precursor, which may be a fragment of one or the product of its earlier exchanges, and may never have been made", "about": "These values are gathered from the members' own records, and the series may have further members that aren't given here. A pair of members is compared in the methods that have both. The methods disagree on it if two put it in opposite orders, each by more than any stated margin, and it's otherwise too close to tell if one is within that margin. Signs are counted likewise. A percentage is null where the mean size is within the margin. Agreement between methods doesn't show that they're right.", "quantities": [{"quantity": "the reaction's enthalpy at 298 K, in kJ/mol", "methods_and_checks": ["Single points in def2-TZVPD in PySCF, on ωB97X-D3(BJ) structures (or in a few cases ωB97X-V's) that the learned potential OrbMol-v2 proposed, with harmonic thermal terms. Each is one reaction of free molecules in the gas, which was listed by rule, and the pair may react faster in another way. Against measurements on small molecules, ωB97M-V missed three of our five marks. Its reaction enthalpies are off by 7 kJ/mol on average (8%) in 27 cases with no transition metal, which passed, and by 20 (24%) in 14 with one, which missed. Its 16 rates of abstraction are off threefold on average, which passed. Its 12 other rates are off twentyfold, and their changes between like cases by 106%, which missed. The worst are its only two of transition metals: Ti(NMe2)4 with NH3 is ten million times too slow, for no known reason, and Fe(CO)4 with H2, which changes spin, 20,000 times too fast. Its 20 activation energies are off by 7 kJ/mol (42%), which missed. In that order CCSD(T), which lacks that Ti case, is off by 6%, 16%, elevenfold, eightfold and 21%. Four more cases have no calculated rate. Nearly all the rates are of silanes and germanes, and none is of Mo, W, Ru, Rh or Ir, nor of an exchange between centres, a silylation, an addition to an oxo or a transfer of O."], "members": [{"member": "Al(C2H5)3 + AlH3 → AlH(C2H5)2 + AlH2(C2H5)", "note": "Its own record has doubts.", "ωB97M-V": 0.2, "PW6B95-D3(BJ)": -0.6, "PBE0-D3(BJ)": -0.4, "r²SCAN-D4": -0.5}, {"member": "AlH(C2H5)2 + AlH3 → AlH2(C2H5) + AlH2(C2H5)", "note": "Its own record has doubts.", "ωB97M-V": 0.1, "PW6B95-D3(BJ)": -0.3, "PBE0-D3(BJ)": -0.3, "r²SCAN-D4": -0.3}, {"member": "Ga(C2H5)3 + AlH3 → GaH(C2H5)2 + AlH2(C2H5)", "ωB97M-V": -9.5, "PW6B95-D3(BJ)": -10.0, "PBE0-D3(BJ)": -10.0, "r²SCAN-D4": -10.6}, {"member": "GaH(C2H5)2 + AlH3 → GaH2(C2H5) + AlH2(C2H5)", "ωB97M-V": -9.3, "PW6B95-D3(BJ)": -9.3, "PBE0-D3(BJ)": -9.5, "r²SCAN-D4": -10.0}, {"member": "GaH2(C2H5) + AlH3 → GaH3 + AlH2(C2H5)", "note": "Its own record has doubts.", "ωB97M-V": -8.7, "PW6B95-D3(BJ)": -8.0, "PBE0-D3(BJ)": -8.4, "r²SCAN-D4": -8.9}, {"member": "Ru(C2H5)Cp(CO)2 + AlH3 → RuHCp(CO)2 + AlH2(C2H5) (Cp is cyclopentadienyl, C5H5)", "ωB97M-V": -60.3, "PW6B95-D3(BJ)": -57.8, "PBE0-D3(BJ)": -60.9, "r²SCAN-D4": -58.3}, {"member": "Zn(C2H5)2 + AlH3 → ZnH(C2H5) + AlH2(C2H5)", "ωB97M-V": -21.4, "PW6B95-D3(BJ)": -19.1, "PBE0-D3(BJ)": -19.9, "r²SCAN-D4": -20.3}], "agreement": {"margin": 4.0, "all methods": {"on_each_member's_sign": {"agree": 5, "disagree": 0, "too_close_to_tell": 2}, "on_each_pair's_order": {"agree": 17, "disagree": 0, "too_close_to_tell": 4}}, "PW6B95-D3(BJ) against ωB97M-V": {"on_each_member's_sign": {"agree": 5, "disagree": 0, "too_close_to_tell": 2}, "on_each_pair's_order": {"agree": 17, "disagree": 0, "too_close_to_tell": 4}, "mean_difference": 0.543, "mean_absolute_difference_as_percent_of_the_mean_size": 6.6, "mean_absolute_difference_in_changes_between_members_as_percent_of_their_mean_size": 7.4}, "PBE0-D3(BJ) against ωB97M-V": {"on_each_member's_sign": {"agree": 5, "disagree": 0, "too_close_to_tell": 2}, "on_each_pair's_order": {"agree": 17, "disagree": 0, "too_close_to_tell": 4}, "mean_difference": -0.0714, "mean_absolute_difference_as_percent_of_the_mean_size": 3.7, "mean_absolute_difference_in_changes_between_members_as_percent_of_their_mean_size": 3.7}, "r²SCAN-D4 against ωB97M-V": {"on_each_member's_sign": {"agree": 5, "disagree": 0, "too_close_to_tell": 2}, "on_each_pair's_order": {"agree": 17, "disagree": 0, "too_close_to_tell": 4}, "mean_difference": 0.0, "mean_absolute_difference_as_percent_of_the_mean_size": 5.7, "mean_absolute_difference_in_changes_between_members_as_percent_of_their_mean_size": 5.9}}}, {"quantity": "the enthalpy of the fastest path's highest saddle over the free reactants at 298 K, in kJ/mol", "methods_and_checks": ["Single points in def2-TZVPD in PySCF, on ωB97X-D3(BJ) structures (or in a few cases ωB97X-V's) that the learned potential OrbMol-v2 proposed, with harmonic thermal terms. Each is one reaction of free molecules in the gas, which was listed by rule, and the pair may react faster in another way. Against measurements on small molecules, ωB97M-V missed three of our five marks. Its reaction enthalpies are off by 7 kJ/mol on average (8%) in 27 cases with no transition metal, which passed, and by 20 (24%) in 14 with one, which missed. Its 16 rates of abstraction are off threefold on average, which passed. Its 12 other rates are off twentyfold, and their changes between like cases by 106%, which missed. The worst are its only two of transition metals: Ti(NMe2)4 with NH3 is ten million times too slow, for no known reason, and Fe(CO)4 with H2, which changes spin, 20,000 times too fast. Its 20 activation energies are off by 7 kJ/mol (42%), which missed. In that order CCSD(T), which lacks that Ti case, is off by 6%, 16%, elevenfold, eightfold and 21%. Four more cases have no calculated rate. Nearly all the rates are of silanes and germanes, and none is of Mo, W, Ru, Rh or Ir, nor of an exchange between centres, a silylation, an addition to an oxo or a transfer of O."], "members": [{"member": "Al(C2H5)3 + AlH3 → AlH(C2H5)2 + AlH2(C2H5)", "note": "Its own record has doubts.", "ωB97M-V": -62.1, "PW6B95-D3(BJ)": -73.5, "PBE0-D3(BJ)": -73.7, "r²SCAN-D4": -74.0}, {"member": "Ru(C2H5)Cp(CO)2 + AlH3 → RuHCp(CO)2 + AlH2(C2H5) (Cp is cyclopentadienyl, C5H5)", "ωB97M-V": 95.8, "PW6B95-D3(BJ)": 82.7, "PBE0-D3(BJ)": 89.4, "r²SCAN-D4": 88.0}], "agreement": {"margin": 4.0, "all methods": {"on_each_member's_sign": {"agree": 2, "disagree": 0}, "on_each_pair's_order": {"agree": 1, "disagree": 0}}, "PW6B95-D3(BJ) against ωB97M-V": {"on_each_member's_sign": {"agree": 2, "disagree": 0}, "on_each_pair's_order": {"agree": 1, "disagree": 0}, "mean_difference": -12.2, "mean_absolute_difference_as_percent_of_the_mean_size": 15.5, "mean_absolute_difference_in_changes_between_members_as_percent_of_their_mean_size": 1.1}, "PBE0-D3(BJ) against ωB97M-V": {"on_each_member's_sign": {"agree": 2, "disagree": 0}, "on_each_pair's_order": {"agree": 1, "disagree": 0}, "mean_difference": -9.0, "mean_absolute_difference_as_percent_of_the_mean_size": 11.4, "mean_absolute_difference_in_changes_between_members_as_percent_of_their_mean_size": 3.3}, "r²SCAN-D4 against ωB97M-V": {"on_each_member's_sign": {"agree": 2, "disagree": 0}, "on_each_pair's_order": {"agree": 1, "disagree": 0}, "mean_difference": -9.85, "mean_absolute_difference_as_percent_of_the_mean_size": 12.5, "mean_absolute_difference_in_changes_between_members_as_percent_of_their_mean_size": 2.6}}}]}